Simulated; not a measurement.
{"formula": "Ac6MnSi2S14", "space_group": "P3", "property": "magnetic ground state among collinear orders", "method": {"name": "r²SCAN+rVV10", "program": "dft", "known_error": "On insulators without a U in our tests, it told rightly whether a magnet has a net moment or is an antiferromagnet in 124 of 135, missed measured ordered moments by 0.4 μB on average, and gave an order to 9 of 22 that really have none."}, "notes": ["The moments are spins alone, and a site's is that within a sphere whose radius is about 0.4 of its atom's shortest bond.", "A label such as S3 counts that element's sites, in the structure's order.", "The values with spin–orbit coupling rest on a further run, with no atom moved and the spins started along c. All the others leave it out.", "Without a U, the gap in r²SCAN+rVV10 of a compound with moments on an open d shell can be several times too narrow."], "caution": "Some of these results are doubtful; see the notes after them.", "structure": {"cell": {"a": 10.674, "c": 5.841}, "sites": [["Mn", "1a", 0, 0, -0.0022], ["Ac", "3d", 0.1192, 0.3575, 0.2473], ["Ac", "3d", 0.3577, 0.2369, 0.7373], ["Si", "1b", "1/3", "2/3", 0.666], ["Si", "1c", "2/3", "1/3", 0.1553], ["S", "1b", "1/3", "2/3", 0.0251], ["S", "1c", "2/3", "1/3", 0.5152], ["S", "3d", 0.0798, 0.2397, 0.7624], ["S", "3d", 0.1221, 0.5955, 0.531], ["S", "3d", 0.2395, 0.1619, 0.2377], ["S", "3d", 0.5273, 0.1214, 0.0229]], "relaxed_in": "r²SCAN+rVV10", "starting_structure": "a guess, made by putting other elements into another crystal's structure, and relaxing or resizing it with learned potentials"}, "values": {"magnetic_order": "ferromagnetic", "kind_of_order_is_decided_in_this_method": false, "net_moment_μB_per_formula_unit": 5.0, "magnetisation_T": 0.1, "site_moments_μB": {"Mn": 4.38, "S3": 0.03, "S5": 0.03}, "with_spin_orbit": {"sizes_of_spin_moments_μB": {"Mn": 4.38}, "net_spin_moment_μB_per_formula_unit": 5.0}, "without_it_on_the_same_k_points": {"sizes_of_spin_moments_μB": {"Mn": 4.38}, "net_spin_moment_μB_per_formula_unit": 5.0}, "list_of_orders": [{"order": "spins opposed in all of the Mn–Mn pairs at 5.84 Å and 2/3 at 10.67 Å", "energy_meV_per_magnetic_atom": -0.7}, {"order": "spins opposed in all of the Mn–Mn pairs at 5.84 Å and none at 10.67 Å", "energy_meV_per_magnetic_atom": -0.7}, {"order": "spins opposed in none of the Mn–Mn pairs at 5.84 Å and 2/3 at 10.67 Å", "energy_meV_per_magnetic_atom": -0.1}, {"order": "parallel spins", "energy_meV_per_magnetic_atom": 0}]}, "ground_state": {"method": "r²SCAN+rVV10", "program": "dft", "energy_above_hull_meV_per_atom": 0}, "notes_on_the_results": {"notes": ["By their coarse meshes of k-points, the list's energies can be several meV off.", "The lowest orders that were compared lie within 1 meV per magnetic atom of each other, so in this method the crystal would order only below about 10 K, if at all, unless other pairs of spins couple more strongly.", "The magnetic order is undecided, since the lowest states are too close to rank with confidence. One of them has opposed spins and no net moment, and the values are for another.", "No state is clearly lower than this one, of those found from four collinear starts. The list's distances and energies, per Mn, are from rougher runs with fewer k-points, on the structure relaxed from parallel spins. With the full k-points, and relaxed only where that promised a gain, the best other state lies 0.7 meV per Mn lower. That is so slight that parallel spins are shown by convention. In the rougher runs, an opposed order at −0.7 meV per Mn has a gap in r²SCAN+rVV10 that is 0.06 eV wider than parallel spins'."]}}